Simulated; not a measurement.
{"formula": "Ba6Rh5O15", "space_group": "R32", "property": "effective masses", "method": {"name": "r²SCAN without spin–orbit coupling or phonons, as the bare bands' conductivity masses, averaged over each edge's carriers at 300 K", "program": "The DFT code and BoltzTraP2 26.3.1"}, "notes": ["A carrier's mass is the harmonic mean over directions.", "The distance to the next band is the least at one k-point, among the states within 0.1 eV of the edge.", "The masses are averaged over magnetic domains.", "The moments are held in their order, which a real crystal may have lost at 300 K. Another order, even of nearly the same energy, can halve or double a heavy mass.", "The remaining notes are on the crystal's structure and ground state.", "r²SCAN can choose the wrong magnetic order, or give one to a crystal that really has none."], "caution": "Some of these results are doubtful; see the notes after them.", "structure": {"cell": {"a": 10.118, "c": 13.233}, "sites": [["Ba", "9d", 0.6443, 0, 0], ["Ba", "9e", 0.3262, 0, 0.5], ["Rh", "3a", 0, 0, 0], ["Rh", "6c", 0, 0, 0.2116], ["Rh", "6c", 0, 0, 0.4057], ["O", "9e", 0.8416, 0, 0.5], ["O", "18f", 0.0124, 0.1643, 0.6876], ["O", "18f", 0.0268, 0.8697, 0.1109]], "relaxed_in": "r²SCAN", "starting_structure": "a guess, made by putting other elements into another crystal's structure, and relaxing or resizing it with learned potentials"}, "values": {"electron_mass_mₑ": 22, "electron_masses_by_direction_mₑ": {"in the ab plane": 31, "along c": 14}, "electron_density_of_states_mass_mₑ": 9.5, "effective_density_of_conduction_states_at_300_K_per_cm3": 7.3e+20, "distance_to_the_next_conduction_band_of_its_spin_eV": 0.0, "hole_mass_mₑ": 9.0, "hole_masses_by_direction_mₑ": {"in the ab plane": 15, "along c": 5.0}, "hole_density_of_states_mass_mₑ": 6.0, "effective_density_of_valence_states_at_300_K_per_cm3": 3.7e+20, "distance_to_the_next_valence_band_of_its_spin_eV": 0.07}, "ground_state": {"method": "r²SCAN", "program": "dft", "energy_above_hull_meV_per_atom": 0, "magnetic_order": "antiferromagnetic"}, "notes_on_the_results": {"notes": ["The gap of these bands, 0.33 eV, is well under HSE06's, 1.56, but HSE06 can overstate the gaps of such compounds, so either may be the nearer.", "The real crystal may be a metal, without these band edges.", "The magnetic cell is twice as large as the crystal's primitive cell. That folds the bands, so the next band can be the same one, brought from another wavevector.", "The remaining notes are on the crystal's structure and ground state.", "In its magnetic order, a distortion shifts atoms by up to 0.05 Å, which is averaged out in the structure that is given.", "Without a U, the gap in r²SCAN of a compound with moments on an open d shell can be several times too narrow.", "The ground state leaves out spin–orbit coupling, which is strong on Rh, and can change or remove the moments, and with them the order and any gap."], "on_the_method": {"known_error": "We have no test on magnets or on bands as narrow as its electrons' and holes', whose masses depend strongly on the functional, and whose real carriers often hop as small polarons."}}, "run_times": {"this_property": ["r²SCAN single point with band energies, 6 runs (52 atoms, 50 k-points, spin-polarised): from 96 s (bands at 23 k-points) to 6.8 min (bands at 160 k-points) on 16 vCPUs (AMD EPYC), summing to 32 min.", "BoltzTraP2, band interpolation and Boltzmann transport (52 atoms, 24 bands, 131 irreducible k-points): 4 s on 4 vCPUs (AMD EPYC).", "Together these used 8.5 vCPU-hours."]}}